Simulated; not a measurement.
{"material": "P-43m Cu₃VSe₄(110) on P-4m2 Ga₂AsP(112) [zincblende (110)]", "family": "junctions of semiconductors and insulators", "design": {"substrate": "Ga2AsP", "film": "Cu3VSe4", "fit": 1}, "method": "One abrupt interface between two stoichiometric slabs in vacuum, at 0 K, with the film strained to the substrate. Indices are on the axes of each space group's standard setting. Each crystal was relaxed beforehand in r²SCAN+rVV10 in VASP. The learned potential PET-MAD ranked its faces and endings, and with D3 chose the arrangement, and but for magnetic metals and some other magnets set the film's thinning and inner displacements and each slab's far face, which DFT holds as they are. r²SCAN+rVV10 in our DFT code (PAW, 480 eV, dipole correction) relaxed up to 6 Å on each side of the interface, and the same atoms of each slab alone, for up to three pairs of endings. The values are those of the pair with the highest work of separation less the cost of its two cuts, which is the potential's less what the bare slabs gain in DFT. That pair's bare film is then compared, by its shape, with a table, made once beforehand, of the substrates that this library's calculations relaxed for the same cut of its face. Here the most like of them lies clearly above the lowest in a cell that tiles this one, of those with no more paired anions. So the film is also started from that lowest slab, strained to fit, and relaxed and run in the same way as the search's. It ends 0.16 J/m² lower, so the work of separation, the film's bare levels and the dipole are that film's. The field that carries the film's band edges to the interface in the joined cell is still fitted with the search's own film. Band edges are those of the unstrained bulk crystals in HSE06, plus any spin–orbit shift, lined up by the atoms' potentials in each slab's middle, and followed to the interface along any field there. The spin–orbit shifts of Ga₂AsP and Cu₃VSe₄ are from r²SCAN in VASP.", "check_against_measurements": {"summary": "The valence offsets were compared with published measurements on 103 pairs, whatever face was measured, and the conduction offsets on 40, many of them derived from measured gaps. They were 0.91 and 0.93 eV off (root mean square). Half of the valence offsets were within 0.38 eV, but 19 missed by over 1 eV, and the worst by 3.9 eV. Sorted afterwards, those with a face that is said to be made neutral by a partly filled plane, or with a warning of a field, did no better than predicting no change, and those with a gap of over 6 eV were about 1.2 eV off. The work and the dipole are unchecked. About a fifth of the library was added after this comparison: most of its magnets, ordered alloys and semimetals, every crystal of over 24 atoms, and those with Pr, Nd or a noble gas.", "properties": {"valence offset": {"bar": "missed, with a mean error in a change of 0.92 eV, against a bar of 0.35 and 1.76 for predicting no change", "least_change_taken_as_resolved": "0.95 eV"}, "conduction offset": {"bar": "missed, with a mean error in a change of 0.70 eV, against a bar of 0.35 and 1.42 for predicting no change", "least_change_taken_as_resolved": "0.95 eV"}}}, "warnings": ["Ga₂AsP is a small ordered cell, which stands for a crystal whose mixed atoms are usually disordered. Its gap and band edges may differ from a random one's by a few tenths of an eV.", "Nothing tests how far the two crystals would react in time, or whether this interface could be grown. Other faces, endings or oxygen contents can give very different values."], "caution": "Some of these results are doubtful; see the notes after them.", "substrate": {"formula": "Ga2AsP", "space_group": "P-4m2", "lattice_lengths_A": [3.912, 3.912, 5.561], "face": "(112)", "cells_in_the_ending": 1, "outer_planes_before_relaxing": "Ga₂AsP, Ga₂AsP at 2.0 Å", "on_the_relaxed_bare_face": "each element's outermost atom lies at a depth of 0.0 Å for As, 0.1 Å for P and 0.7 Å for Ga", "hse06_gap_eV": 1.76, "r2scan_rvv10_gap_without_spin_orbit_coupling_eV": 1.45, "spin_orbit_coupling_included": true, "bare_ionisation_energy_eV": 5.39, "bare_electron_affinity_eV": 3.63}, "film": {"formula": "Cu3VSe4", "space_group": "P-43m", "lattice_lengths_A": [5.546, 5.546, 5.546], "face": "(110)", "cells_in_the_ending": 1, "outer_planes_before_relaxing": "CuSe, CuVSe₂ at 2.0 Å (the cut goes through a plane of Cu₂Se₂, and leaves it partly filled, with CuSe)", "on_the_relaxed_bare_face": "each element's outermost atom lies at a depth of 0.0 Å for Se, 1.8 Å for V and 1.8 Å for Cu", "note": "The lattice lengths are the unstrained crystal's, and the bare levels the strained film's.", "hse06_gap_eV": 1.7, "r2scan_rvv10_gap_without_spin_orbit_coupling_eV": 0.99, "spin_orbit_coupling_included": true, "bare_ionisation_energy_eV": 6.69, "bare_electron_affinity_eV": 4.99}, "fit": "1 cell of Cu₃VSe₄(110) on 1 of Ga₂AsP(112), with [001] along [1-10], in 43.4 Å² and 96 atoms; the film is strained by +0.0% and −0.2% in the plane and +0.1% along its normal", "values": {"valence_offset_eV": -0.02, "conduction_offset_eV": -0.08, "work_of_separation_J_per_m2": 0.76, "shortest_distance_across_A": 2.19, "interface_dipole_eV": 1.28, "alignment": "between types I and II, as the two valence edges are nearly level"}, "standard_errors": {}, "definitions": {"valence_offset_eV": "The film's valence edge less the substrate's.", "conduction_offset_eV": "The film's conduction edge less the substrate's.", "work_of_separation_J_per_m2": "The energy to part the interface into two relaxed slabs, with the film still strained.", "shortest_distance_across_A": "The shortest distance between an atom of the substrate and one of the film.", "interface_dipole_eV": "How far joining raises the film's levels against the substrate's, from where a common vacuum level puts them."}, "search": ["the learned potential PET-MAD, with D3's dispersion, relaxed 32 placings, and has a work of separation of 0.91 J/m² for this one, against its own bare slabs", "Ga₂AsP ends, before relaxing and in one cell of its face, in Ga₂AsP, Ga₂AsP at 2.0 Å", "Cu₃VSe₄ ends, before relaxing and in one cell of its face, in CuSe, CuVSe₂ at 2.0 Å (the cut goes through a plane of Cu₂Se₂, and leaves it partly filled, with CuSe)", "Ga₂AsP's indices are on its ordered cell's axes, and its (112) is the (110) face of its parent zincblende"], "other_endings": [], "bonding": "shortest distance across 2.19 Å (Cu–P, the film's atom first); contacts within 1.17 times their covalent radii and 0.7 Å of both atoms' shortest: Cu–P 2.3 per nm² at 2.19 Å, Se–Ga 2.3 per nm² at 2.61 Å", "structure": {"cell_A": [[5.533, 0.0, 0.0], [0.0, 7.845, 0.0], [0.0, 0.0, 60.48]], "symbols": "Ga As P Ga Ga As P Ga Ga As P Ga Ga As P Ga Ga As P Ga Ga As P Ga Ga As P Ga Ga As P Ga Ga As P Ga Ga As P Ga Ga As P Ga Ga As P Ga Cu Se Cu V Se Se Se Cu Cu Se Cu V Se Se Se Cu Cu Se Cu V Se Se Se Cu Cu Se Cu V Se Se Se Cu Cu Se Cu V Se Se Se Cu Cu Se Cu V Se Se Se Cu", "substrate_atoms": 48, "positions_from_the_learned_potential_A": [[1.82, 3.82, 7.24], [2.96, 5.83, 6.56], [2.92, 1.84, 6.68], [1.74, 7.78, 7.27], [4.16, 1.84, 8.7], [5.53, 3.85, 8.79], [5.53, 7.76, 8.83], [4.13, 5.85, 8.74], [1.41, 7.74, 10.75], [2.8, 1.89, 10.75], [2.79, 5.8, 10.74], [1.39, 3.88, 10.8], [4.15, 5.77, 12.68], [0.0, 7.76, 12.72], [5.53, 3.84, 12.72], [4.15, 1.92, 12.75], [1.38, 3.82, 14.65], [2.77, 5.81, 14.68], [2.77, 1.89, 14.68], [1.38, 7.81, 14.71], [4.15, 1.87, 16.61], [5.53, 3.86, 16.64], [0.0, 7.78, 16.64], [4.15, 5.86, 16.68], [1.38, 7.76, 18.57], [2.77, 1.91, 18.6], [2.77, 5.83, 18.6], [1.38, 3.91, 18.64], [4.15, 5.81, 20.53], [0.0, 7.8, 20.56], [5.53, 3.88, 20.56], [4.15, 1.96, 20.6], [1.38, 3.86, 22.49], [2.77, 5.85, 22.52], [2.77, 1.93, 22.52], [1.38, 0.0, 22.56], [4.15, 1.89, 24.45], [0.02, 3.88, 24.48], [0.02, 7.82, 24.5], [4.18, 5.89, 24.48], [1.32, 7.78, 26.51], [2.77, 1.9, 26.46], [2.75, 5.88, 26.4], [1.43, 3.92, 26.46], [4.45, 5.92, 27.98], [0.22, 7.77, 28.72], [0.07, 3.94, 28.38], [4.42, 1.9, 28.24], [2.03, 0.34, 53.46], [3.05, 6.2, 53.92], [4.48, 6.18, 52.01], [1.71, 6.15, 51.98], [0.33, 0.31, 51.93], [0.41, 4.28, 52.06], [3.07, 6.14, 50.07], [1.68, 4.2, 50.05], [1.74, 0.28, 50.01], [3.08, 2.26, 49.98], [4.49, 2.26, 48.06], [1.73, 2.26, 48.06], [0.37, 4.17, 48.06], [0.37, 0.34, 48.06], [3.08, 2.26, 46.13], [1.72, 0.3, 46.1], [1.72, 4.22, 46.09], [3.08, 6.18, 46.06], [4.49, 6.18, 44.13], [1.73, 6.18, 44.13], [0.37, 0.25, 44.13], [0.37, 4.26, 44.13], [3.08, 6.18, 42.21], [1.72, 4.22, 42.17], [1.72, 0.3, 42.17], [3.08, 2.26, 42.13], [4.49, 2.26, 40.21], [1.73, 2.26, 40.21], [0.37, 4.17, 40.21], [0.37, 0.34, 40.21], [3.08, 2.26, 38.28], [1.72, 0.3, 38.25], [1.72, 4.22, 38.24], [3.08, 6.18, 38.21], [4.49, 6.18, 36.28], [1.73, 6.18, 36.28], [0.37, 0.25, 36.28], [0.37, 4.26, 36.28], [3.08, 6.19, 34.36], [1.74, 4.21, 34.32], [1.71, 0.31, 34.32], [3.1, 2.25, 34.28], [4.51, 2.25, 32.35], [1.73, 2.24, 32.38], [0.38, 4.18, 32.36], [0.43, 0.37, 32.33], [3.03, 2.18, 30.44], [1.23, 3.7, 30.22]], "relaxed_positions_A": [[1.82, 3.82, 7.24], [2.96, 5.83, 6.56], [2.92, 1.84, 6.68], [1.74, 7.78, 7.27], [4.16, 1.84, 8.7], [5.53, 3.85, 8.79], [5.53, 7.76, 8.83], [4.13, 5.85, 8.74], [1.41, 7.74, 10.75], [2.8, 1.89, 10.75], [2.79, 5.8, 10.74], [1.39, 3.88, 10.8], [4.15, 5.77, 12.68], [0.0, 7.76, 12.72], [5.53, 3.84, 12.72], [4.15, 1.92, 12.75], [1.38, 3.82, 14.65], [2.77, 5.81, 14.68], [2.77, 1.89, 14.68], [1.38, 7.81, 14.71], [4.15, 1.87, 16.61], [5.53, 3.86, 16.64], [0.0, 7.78, 16.64], [4.15, 5.86, 16.68], [1.38, 7.76, 18.57], [2.77, 1.91, 18.6], [2.77, 5.83, 18.6], [1.38, 3.91, 18.64], [4.15, 5.81, 20.53], [0.0, 7.8, 20.56], [5.53, 3.88, 20.56], [4.15, 1.96, 20.6], [1.38, 3.86, 22.49], [2.77, 5.85, 22.52], [2.77, 1.93, 22.52], [1.38, 0.0, 22.56], [4.14, 1.89, 24.45], [0.02, 3.88, 24.49], [0.02, 7.83, 24.5], [4.18, 5.9, 24.49], [1.32, 7.79, 26.51], [2.78, 1.9, 26.47], [2.75, 5.89, 26.4], [1.44, 3.93, 26.48], [4.45, 5.94, 27.99], [0.24, 7.78, 28.73], [0.07, 3.96, 28.4], [4.43, 1.91, 28.25], [2.01, 0.33, 53.44], [3.04, 6.19, 53.9], [4.46, 6.16, 51.99], [1.69, 6.14, 51.96], [0.31, 0.3, 51.91], [0.39, 4.27, 52.05], [3.05, 6.13, 50.05], [1.66, 4.19, 50.03], [1.73, 0.27, 49.99], [3.06, 2.25, 49.96], [4.47, 2.25, 48.04], [1.71, 2.24, 48.04], [0.35, 4.16, 48.04], [0.35, 0.33, 48.04], [3.06, 2.24, 46.12], [1.71, 0.28, 46.08], [1.71, 4.21, 46.08], [3.06, 6.17, 46.04], [4.47, 6.17, 44.12], [1.71, 6.17, 44.12], [0.35, 0.24, 44.12], [0.35, 4.25, 44.12], [3.06, 6.17, 42.19], [1.71, 4.21, 42.15], [1.71, 0.28, 42.15], [3.06, 2.24, 42.11], [4.47, 2.25, 40.19], [1.71, 2.24, 40.19], [0.35, 4.16, 40.19], [0.35, 0.33, 40.19], [3.06, 2.24, 38.27], [1.71, 0.28, 38.23], [1.71, 4.21, 38.23], [3.06, 6.17, 38.19], [4.47, 6.17, 36.27], [1.71, 6.17, 36.27], [0.35, 0.24, 36.26], [0.35, 4.25, 36.27], [3.06, 6.17, 34.35], [1.73, 4.2, 34.31], [1.71, 0.29, 34.32], [3.08, 2.24, 34.28], [4.48, 2.23, 32.34], [1.71, 2.22, 32.38], [0.35, 4.16, 32.35], [0.41, 0.35, 32.33], [2.99, 2.15, 30.42], [1.25, 3.7, 30.23]], "largest_force_eV_per_A": 0.027}, "notes_on_the_results": {"warnings": ["Alone, the slab of Cu₃VSe₄ has states deep in its gap, as a face that isn't fully reconstructed does. Its bare levels, the dipole and the work may therefore be far from a real surface's, and so may the line-up where the crystals hardly bond.", "Alone, the slab of Cu₃VSe₄ has rearranged, moving an atom of Cu by 3.9 Å. Its bare levels are that slab's, and the work is measured against it.", "The joined cell is the search's own, and wasn't started again from the lower bare film, so it may not be the lowest. A lower one would have a higher work, and could have another line-up and dipole.", "The comparison with measurements had each search's own bare slabs and joined cell, so it doesn't test a work that is found this way."]}, "run_times": ["structure search with the learned potential PET-MAD and D3 (96 atoms): 165 s on 16 vCPUs (AMD EPYC).", "r²SCAN+rVV10 potentials and edges of a bulk crystal in our DFT code, 2 runs (4 to 8 atoms): 6 to 7 s each on 16 vCPUs (Intel Xeon).", "HSE06 band edges of a bulk crystal in our DFT code, 2 runs (4 to 8 atoms): 6 to 11 s each on 16 vCPUs (AMD EPYC, Intel Xeon).", "r²SCAN+rVV10 relaxation of a slab in our DFT code, 3 runs (48 to 96 atoms): 35 to 141 s each on 16 vCPUs (AMD EPYC, Intel Xeon).", "r²SCAN+rVV10 single point of a slab in our DFT code, 3 runs (48 to 96 atoms): 24 to 438 s each on 16 vCPUs (AMD EPYC, Intel Xeon).", "r²SCAN+rVV10 relaxation of the film that starts from the table's slab in our DFT code (48 atoms): 115 s on 16 vCPUs (Intel Xeon).", "r²SCAN+rVV10 single point of the film that starts from the table's slab in our DFT code (48 atoms): 258 s on 16 vCPUs (Intel Xeon).", "HSE06 band edges of Ga₂AsP, at listed points and over the zone, in our DFT code (4 atoms): 11 s on 16 vCPUs (Intel Xeon).", "HSE06 band edges of Cu₃VSe₄, at listed points and over the zone, in our DFT code (8 atoms): 19 s on 16 vCPUs (AMD EPYC)."]}